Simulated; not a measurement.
{"property": "segregation of a dopant, solute or vacancy to a planar fault", "host": "SiC", "host_structure": "zinc-blende", "fault": "antiphase boundary on (1 1 0)", "guest": "interstitial H, at a charge of +1", "series": ["Interstitials at the antiphase boundary on (1 1 0) in zinc-blende SiC"], "definition": "A segregation energy is that of the cell with the guest at a site, less that with it at the reference, 7.1 Å from the fault's middle. A negative one means that the fault binds the guest. The two elements change places across the boundary, so that as built like atoms bond, as many of each. As the clean fault relaxed, its two sides moved 0.4 Å sideways from the ideal structure's. The cell has a uniform background of opposite charge, and no free carriers. The record is for this charge alone, which needn't be the stable one.", "method": "r²SCAN, with plane waves and PAW, in a fixed periodic cell of 352 sites, in which the faults lie 17 Å apart and the guest 10.7 Å from its images. The learned potential PET-MAD, which knows no charge, relaxed 46 starts, in the empty spheres and bonds near the fault and far from it. r²SCAN relaxed every atom from 19 starts, among them the potential's lowest forms, shaken and without symmetry. The plane waves faded out smoothly about a cutoff of 510 eV, with Gaussian smearing of 0.01 eV, and energies are taken to zero width. The k-mesh was 2×2×1, shifted off Γ. The DFT code's search for lower electronic states ran on each final structure, and included magnetic ones. HSE06 and PBEsol repeated the main sites as single points on r²SCAN's structures, at 480 and 480 eV. The structures were scaled by 1.000 for PBEsol, which brings the pure host to that functional's own volume. There is no spin–orbit coupling, and no vibration or temperature. Neighbours are listed out to 2.30 Å, or to 1.22 times the nearest one's distance if that is more.", "known_errors": "No segregation energy has been checked against a measurement. Wider or longer cells moved ten guests' energies by 0.003 eV (3%) on average, and at most by 0.019. A search with about three times the starts, and harder shakes, changed one of 32 cases drawn at random by over 0.01 eV: an interstitial H, by 0.08. None of those guests had a lone pair.", "segregation_energy_on_the_lowest_site_found_in_the_fault's_own_layers_eV": {"r2SCAN": -0.84, "HSE06": -0.76, "PBEsol": -0.594}, "agreement": "The methods agree on the sign. They span 0.246, or 34% of their mean size.", "sites": [{"height_ang": 0.0, "segregation_energy_eV": {"r2SCAN": -0.84, "HSE06": -0.76, "PBEsol": -0.594}, "r2SCAN": {"neighbours_ang": "2 Si at 1.481", "gap_on_a_mesh_that_misses_the_band_edges_eV": 0.97}}, {"height_ang": 0.47, "segregation_energy_eV": {"r2SCAN": -0.224}, "r2SCAN": {"neighbours_ang": "1 C at 1.125, 2 Si at 1.769, 1 C at 2.179", "gap_on_a_mesh_that_misses_the_band_edges_eV": 0.88}}, {"height_ang": -1.15, "segregation_energy_eV": {"r2SCAN": -0.517}, "r2SCAN": {"neighbours_ang": "1 C at 1.123, 1 Si at 1.646, 1 C at 2.030", "gap_on_a_mesh_that_misses_the_band_edges_eV": 0.7}}, {"height_ang": -2.18, "segregation_energy_eV": {"r2SCAN": 0.068}, "r2SCAN": {"neighbours_ang": "1 C at 1.112, 1 Si at 1.805, 1 Si at 1.893, 1 C at 2.124, 1 Si at 2.186, 1 C at 2.275", "gap_on_a_mesh_that_misses_the_band_edges_eV": 1.01}}, {"height_ang": -2.86, "segregation_energy_eV": {"r2SCAN": -0.01}, "r2SCAN": {"neighbours_ang": "1 C at 1.110, 1 Si at 1.699, 2 Si at 2.154, 1 C at 2.154", "gap_on_a_mesh_that_misses_the_band_edges_eV": 0.91}}, {"height_ang": -3.45, "segregation_energy_eV": {"r2SCAN": -0.078}, "r2SCAN": {"neighbours_ang": "1 C at 1.112, 1 Si at 1.727, 1 C at 2.028, 2 Si at 2.128", "gap_on_a_mesh_that_misses_the_band_edges_eV": 1.02}}, {"height_ang": -4.1, "segregation_energy_eV": {"r2SCAN": -0.053}, "r2SCAN": {"neighbours_ang": "1 C at 1.111, 1 Si at 1.724, 1 Si at 2.031, 1 C at 2.101, 1 Si at 2.216", "gap_on_a_mesh_that_misses_the_band_edges_eV": 0.98}}, {"height_ang": -5.18, "segregation_energy_eV": {"r2SCAN": 0.034}, "r2SCAN": {"neighbours_ang": "1 C at 1.110, 1 Si at 1.765, 1 Si at 2.009, 1 C at 2.094, 1 Si at 2.134", "gap_on_a_mesh_that_misses_the_band_edges_eV": 1.01}}, {"height_ang": -7.07, "role": "the reference", "stands_at_eV": 0.0, "r2SCAN": {"neighbours_ang": "1 C at 1.110, 1 Si at 1.795, 1 Si at 1.941, 1 C at 2.111, 1 Si at 2.198, 1 C at 2.240", "gap_on_a_mesh_that_misses_the_band_edges_eV": 1.05}}], "clean_fault_r2SCAN": {"energy_mJ_per_m2": 2265, "expansion_along_the_normal_ang": 0.091, "volume_for_each_site_ang3": 10.39}, "perfect_crystal_r2SCAN": {"space_group": "F-43m (216)", "unstrained_cell_to_which_the_indices_refer": {"a_ang": 4.356, "b_ang": 4.356, "c_ang": 4.356, "alpha": 90.0, "beta": 90.0, "gamma": 90.0}, "bulk_modulus_at_fixed_shape_and_sites_GPa": 227, "unstrained_gap_eV": 1.72}, "structures_r2SCAN": {"about": "The atoms are those nearest the guest, in Å from it, with z along the fault's normal.", "cell_ang": [[6.161, -8.713, 0.0], [6.161, 8.713, 0.0], [0.0, 0.0, 34.066]], "at_a_height_of_0.0_ang": ["H 0.000 0.000 0.000", "Si -0.369 -0.926 -1.096", "Si -0.369 0.927 1.095", "C 1.182 -1.882 -0.780", "C 1.182 1.883 0.780", "C -0.380 -0.323 2.419", "C -0.380 0.324 -2.420", "C -1.922 -1.835 -0.737", "C -1.922 1.836 0.736", "C 1.158 -2.520 0.731", "C 1.158 2.521 -0.731", "Si 2.702 -0.742 -0.883", "Si 2.702 0.743 0.883", "Si 1.172 -1.414 2.323", "Si 1.172 1.415 -2.323", "C -1.911 -2.518 0.746", "C -1.911 2.519 -0.746", "Si -1.926 -1.414 2.332", "Si -1.926 1.416 -2.333"], "at_the_reference": ["H 0.000 0.000 0.000", "C -0.682 -0.866 0.131", "Si -0.776 0.276 -1.595", "Si -0.760 0.252 1.768", "C 0.791 1.311 -1.453", "Si 0.858 -2.021 0.103", "C 0.795 1.310 1.635", "C 2.344 -0.869 0.101", "Si 0.798 2.415 0.096", "Si 2.348 0.217 -1.456", "Si 2.348 0.221 1.657", "C -2.291 1.319 -1.453", "Si -2.307 -1.948 0.085", "C -2.282 1.314 1.637", "C -0.741 -0.879 -3.021", "Si -2.272 2.404 0.098", "C -0.736 -0.878 3.235", "C 0.808 -3.053 -1.448"]}, "run_times": ["r²SCAN relaxation of the perfect crystal, in the DFT code (2 atoms): 8 s on 8 vCPUs (AMD EPYC).", "a search of a boundary's structures on the learned potential PET-MAD (44 atoms): 53 s on 16 vCPUs (Intel Xeon).", "r²SCAN relaxation of a fault, with single points of it and of the perfect crystal, in the DFT code (44 atoms): 201 s on 16 vCPUs (AMD EPYC).", "a search of a guest's sites and forms on the learned potential PET-MAD (352 atoms): 610 s on 16 vCPUs (AMD EPYC).", "r²SCAN runs of the wide cell without a guest, in the DFT code, 2 runs (352 atoms): 43 to 88 s each on 16 vCPUs (AMD EPYC, AMD EPYC 9755).", "r²SCAN relaxation and single point of a guest at one site, in the DFT code, 19 runs (353 atoms): 527 to 2,519 s each on 16 vCPUs (AMD EPYC, Intel Xeon).", "HSE06 single points on r²SCAN's structures, in the DFT code (353 atoms): 1,125 s on 32 vCPUs (AMD EPYC).", "PBEsol search for the perfect crystal's volume, in the DFT code (2 atoms): 3 s on 8 vCPUs (AMD EPYC).", "PBEsol single points on r²SCAN's structures, in the DFT code, 2 runs (353 atoms): 363 to 480 s each on 16 vCPUs (AMD EPYC, Intel Xeon)."]}